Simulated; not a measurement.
{"formula": "Ba2RuOF6", "space_group": "Cc", "property": "magnetic ground state among collinear orders", "method": {"name": "r²SCAN", "program": "dft", "known_error": "On insulators without a U in our tests, it told rightly whether a magnet has a net moment or is an antiferromagnet in 124 of 135, missed measured ordered moments by 0.4 μB on average, and gave an order to 9 of 22 that really have none. Its competing phases and elements may have used one too. Put on one zero, their energies agreed within 0.13 meV per atom in nine of ten, but about one magnetic run in fifty ended in another state."}, "caution": "Some of these results are doubtful; see the notes after them.", "structure": {"cell": {"a": 11.495, "b": 9.312, "c": 7.135, "beta": 125.66}, "sites": [["Ba", "4a", 0, 0.1204, 0], ["Ba", "4a", 0.2012, 0.3312, 0.6565], ["Ru", "4a", 0.3725, 0.0027, 0.5367], ["O", "4a", 0.3669, 0.0388, 0.7821], ["F", "4a", -0.0027, 0.1537, 0.3674], ["F", "4a", 0.0634, 0.4072, 0.1817], ["F", "4a", 0.1783, 0.09, 0.8711], ["F", "4a", 0.2769, 0.1924, 0.3923], ["F", "4a", 0.3175, 0.4612, 0.0513], ["F", "4a", 0.4708, 0.1799, 0.1883]], "relaxed_in": "r²SCAN", "starting_structure": "a guess, made by putting other elements into another crystal's structure, and relaxing or resizing it with learned potentials"}, "values": {"magnetic_order": "none", "kind_of_order_is_decided_in_this_method": true, "net_moment_μB_per_formula_unit": 0.0}, "ground_state": {"method": "r²SCAN", "program": "dft", "energy_above_hull_meV_per_atom": 6}, "notes_on_the_results": {"notes": ["No moments survive from a start with parallel spins. The first, coarse run had moments, which died in the relaxation.", "In r²SCAN, a gap as narrow as this crystal's is often half the real one, or less."]}}